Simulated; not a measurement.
{"formula": "Y2AuSn3", "space_group": "Fmmm", "property": "orbital make-up of the electronic states", "method": {"name": "r²SCAN, with Löwdin's projections of the states", "program": "our DFT code", "known_error": "In our tests on 61 crystals, our DFT code and VASP agreed within 0.05 eV on a centre and 1 point on a share nine times in ten, but another choice of orbitals often changes a share by 10 to 60% of itself, and typically moves a centre by 0.1 eV, or by 0.3 for an early metal's d and 0.7 for a metal's p."}, "notes": ["Our DFT code projects the states on free atoms' orbitals, made orthogonal by Löwdin's method, and our own script averages over energy, so counts and shares are approximate.", "A shell's centre is the mean energy of the middle 80% of its filled states, over all its element's atoms, and its marks are the means around their 10% and 90% points. Its count includes its share of the bonds, so a formally empty shell has one too.", "Energies are from the Fermi level, and states are counted down to −12 eV, or −17 for Y 4d, Sn 5s and Sn 5p. A shell may have gaps between its marks, so its centre is a mean and needn't be a level. Weight in a distant band can pull a mark far out, and the centre too.", "Densities of states are of both spins, and are converged to about 5%, except beside narrow peaks and in dips. Those at the Fermi level are averaged over about 0.1 eV, so beside a steep edge they take in its tail.", "The rest of the states lies in shells that aren't named, such as most elements' outer s, or in no orbital, as between the atoms. Most metals' empty p shells aren't projected on, so their neighbours' counts and shares take in part of that weight.", "The d shell of Y is wide enough to take in part of the neighbours' states, so its weight in the filled states and at the Fermi level can be too high.", "These states are calculated without spin–orbit coupling, which would split Au 5d and Sn 5p."], "values": {"filled_shells": {"Y 4d": {"electrons_per_atom": 2.1, "centre_eV": -2.23, "lower_mark_eV": -7.1, "upper_mark_eV": -0.3}, "Au 5d": {"electrons_per_atom": 9.6, "centre_eV": -5.33, "lower_mark_eV": -6.4, "upper_mark_eV": -4.1}, "Sn 5s": {"electrons_per_atom": 1.3, "centre_eV": -8.19, "lower_mark_eV": -10.3, "upper_mark_eV": -3.2}, "Sn 5p": {"electrons_per_atom": 3.0, "centre_eV": -3.28, "lower_mark_eV": -7.1, "upper_mark_eV": -0.8}}, "states_at_the_fermi_level_per_eV_per_atom": 0.42, "mean_states_per_eV_per_atom_in_ranges_from_the_fermi_level": {"−1.5 to 0 eV": 0.48, "−0.3 to 0 eV": 0.47, "0 to 0.3 eV": 0.43, "0 to 1.5 eV": 0.5}, "shares_at_the_fermi_level_percent": {"Y 4d": 52, "Sn 5p": 27, "Sn 5s": 8, "Au 5d": 3, "the rest": 10}, "states_at_the_fermi_level_per_eV_per_atom_of_its_element": {"Y 4d": 0.65, "Au 5d": 0.069, "Sn 5s": 0.069, "Sn 5p": 0.23}}, "structure": {"cell": {"a": 9.656, "b": 8.095, "c": 15.768}, "sites": [["Y", "8f", 0.25, 0.25, 0.25], ["Y", "8h", 0, 0.2455, 0], ["Au", "8i", 0, 0, 0.331], ["Sn", "8i", 0, 0, 0.1646], ["Sn", "16n", 0.263, 0, 0.0874]], "relaxed_in": "r²SCAN", "starting_structure": "a guess, made by putting other elements into a known structure and scaling its cell"}, "ground_state": {"method": "r²SCAN", "program": "our DFT code", "energy_above_hull_meV_per_atom": 253, "magnetic_order": "none"}, "notes_on_the_results": {"notes": ["Within 1.5 eV of the Fermi level the density of states, per eV and atom and averaged over about 0.1 eV, is highest (0.70) at the upper end of that range. Within 1.5 eV of the Fermi level it is lowest (0.35) at +0.40 eV.", "The remaining notes are on the crystal's structure and ground state.", "Started from a learned potential's guess instead, DFT relaxes the crystal into another form, with space group Fmmm and 24.77 Å³ per atom, which is 6 meV per atom lower, and which the energy above the hull doesn't count."]}, "run_times": {"this_property": ["Our DFT code, r²SCAN single point with density of states (12 atoms, 6×6×6 k-mesh, 12×12×12 k-mesh for the density of states): 54 s on 16 vCPUs (AMD EPYC)."]}}